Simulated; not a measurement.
{"series": "Adsorption of NO on bare oxides", "what_changes": "the oxide", "about": "These values are gathered from the members' own records, and the series may have further members that aren't given here. A pair of members is compared in the methods that have both. The methods disagree on it if two put it in opposite orders, each by more than any stated margin, and it's otherwise too close to tell if one is within that margin. Signs are counted likewise. A percentage is null where the mean size is within the margin. Agreement between methods doesn't show that they're right.", "quantities": [{"quantity": "adsorption energy, in eV", "methods_and_checks": ["Plane-wave PAW DFT, with one adsorbate in a periodic slab's cell. A learned potential proposed the poses, r²SCAN+rVV10 relaxed the best, and the other functionals took its lowest structure, which they relaxed again on metals and left as it was elsewhere, so another form may be lower in them. Each value is for the lowest structure found in which the adsorbate stays whole, counted from the clean slab and the free adsorbate, and is negative for binding. A member that reacted in every start, or in effect in its lowest structure, is missing. Reactions weren't searched for and no barrier was calculated, so a member with no remark on a lower product may be only metastable too. Members can also differ in their cell, as each one's coverage shows, and unlike surfaces in their slab's thickness and in how fully they're ended."], "members": [{"member": "bare MgO(100)", "note": "0.7 per nm²; N bonded to the surface's Mg at 2.39 Å; its class is unchecked against measurements", "r²SCAN+rVV10": -0.36, "rev-vdW-DF2": -0.32, "RPBE-D3": -0.3, "HSE06-D3": -0.24, "ωB97M-V": -0.12}, {"member": "bare α-Al₂O₃(0001)", "note": "0.7 per nm²; N bonded to the surface's Al at 2.08 Å; its class is unchecked against measurements", "r²SCAN+rVV10": -0.66, "rev-vdW-DF2": -0.62, "RPBE-D3": -0.55, "HSE06-D3": -0.52, "ωB97M-V": -0.45}, {"member": "bare α-quartz SiO₂(0001), closed by siloxane bridges", "note": "0.7 per nm²; no bond to the surface; its class is unchecked against measurements", "r²SCAN+rVV10": -0.14, "rev-vdW-DF2": -0.12, "RPBE-D3": -0.13, "HSE06-D3": -0.13, "ωB97M-V": -0.14}, {"member": "bare anatase TiO₂(101)", "note": "0.9 per nm²; N bonded to the surface's Ti at 2.46 Å; its class is unchecked against measurements", "r²SCAN+rVV10": -0.47, "rev-vdW-DF2": -0.39, "RPBE-D3": -0.3, "HSE06-D3": -0.37, "ωB97M-V": -0.39}, {"member": "bare Cu₂O(111)", "note": "0.8 per nm²; N bonded to the surface's Cu at 1.79 Å; counted from a metastable form of the clean slab; its class is unchecked against measurements; its own record has a doubt", "r²SCAN+rVV10": -1.29, "rev-vdW-DF2": -1.24, "RPBE-D3": -1.09, "HSE06-D3": -0.88, "ωB97M-V": -0.69}, {"member": "bare wurtzite ZnO(10-10)", "note": "0.7 per nm²; N bonded to the surface's Zn at 2.21 Å; its class is unchecked against measurements", "r²SCAN+rVV10": -0.6, "rev-vdW-DF2": -0.54, "RPBE-D3": -0.49, "HSE06-D3": -0.4, "ωB97M-V": -0.38}, {"member": "bare β-Ga₂O₃(010)", "note": "0.7 per nm²; N bonded to the surface's O at 1.31 Å, with 2 Ga–O bonds of the slab opened; counted from a metastable form of the clean slab; its class is unchecked against measurements", "r²SCAN+rVV10": -0.92, "rev-vdW-DF2": -0.78, "RPBE-D3": -0.43, "HSE06-D3": -0.76, "ωB97M-V": -0.65}, {"member": "bare bixbyite Y₂O₃(111)", "note": "0.5 per nm²; N bonded to the surface's Y at 2.52 Å; its class is unchecked against measurements", "r²SCAN+rVV10": -0.63, "rev-vdW-DF2": -0.61, "RPBE-D3": -0.47, "HSE06-D3": -0.46, "ωB97M-V": -0.33}, {"member": "bare monoclinic ZrO₂(-111)", "note": "0.8 per nm²; N bonded to the surface's Zr at 2.50 Å; its class is unchecked against measurements", "r²SCAN+rVV10": -0.54, "rev-vdW-DF2": -0.49, "RPBE-D3": -0.35, "HSE06-D3": -0.43, "ωB97M-V": -0.43}, {"member": "bare bixbyite In₂O₃(111)", "note": "0.6 per nm²; N bonded to the surface's O at 1.29 Å; on a denser k-mesh than usual; this state may have a partly filled band, so its energy may depend more than usual on the coverage; its class is unchecked against measurements; its own record has a doubt", "r²SCAN+rVV10": -0.81, "rev-vdW-DF2": -1.05, "RPBE-D3": -0.68}, {"member": "bare rutile SnO₂(110)", "note": "0.8 per nm²; N bonded to the surface's O at 1.56 Å; on a denser k-mesh than usual; this state may have a partly filled band, so its energy may depend more than usual on the coverage; its class is unchecked against measurements; its own record has a doubt", "r²SCAN+rVV10": -0.59, "rev-vdW-DF2": -0.99, "RPBE-D3": -0.73}, {"member": "bare hexagonal La₂O₃(0001)", "note": "0.8 per nm²; N bonded to the surface's La at 2.77 Å; its class is unchecked against measurements", "r²SCAN+rVV10": -0.4, "rev-vdW-DF2": -0.37, "RPBE-D3": -0.23, "HSE06-D3": -0.26, "ωB97M-V": -0.13}, {"member": "bare monoclinic HfO₂(-111)", "note": "0.8 per nm²; N bonded to the surface's Hf at 2.46 Å; its class is unchecked against measurements", "r²SCAN+rVV10": -0.58, "rev-vdW-DF2": -0.51, "RPBE-D3": -0.37, "HSE06-D3": -0.45, "ωB97M-V": -0.45}], "agreement": {"margin": 0.05, "all methods": {"on_each_member's_sign": {"agree": 13, "disagree": 0}, "on_each_pair's_order": {"agree": 48, "disagree": 9, "too_close_to_tell": 21}}, "rev-vdW-DF2 against r²SCAN+rVV10": {"on_each_member's_sign": {"agree": 13, "disagree": 0}, "on_each_pair's_order": {"agree": 63, "disagree": 3, "too_close_to_tell": 12}, "mean_difference": -0.00308, "mean_absolute_difference_as_percent_of_the_mean_size": 15.5, "mean_absolute_difference_in_changes_between_members_as_percent_of_their_mean_size": 43.0}, "RPBE-D3 against r²SCAN+rVV10": {"on_each_member's_sign": {"agree": 13, "disagree": 0}, "on_each_pair's_order": {"agree": 58, "disagree": 5, "too_close_to_tell": 15}, "mean_difference": 0.144, "mean_absolute_difference_as_percent_of_the_mean_size": 26.9, "mean_absolute_difference_in_changes_between_members_as_percent_of_their_mean_size": 47.4}, "HSE06-D3 against r²SCAN+rVV10": {"on_each_member's_sign": {"agree": 11, "disagree": 0}, "on_each_pair's_order": {"agree": 46, "disagree": 0, "too_close_to_tell": 9}, "mean_difference": 0.154, "mean_absolute_difference_as_percent_of_the_mean_size": 25.6, "mean_absolute_difference_in_changes_between_members_as_percent_of_their_mean_size": 29.2}, "ωB97M-V against r²SCAN+rVV10": {"on_each_member's_sign": {"agree": 11, "disagree": 0}, "on_each_pair's_order": {"agree": 39, "disagree": 2, "too_close_to_tell": 14}, "mean_difference": 0.221, "mean_absolute_difference_as_percent_of_the_mean_size": 36.9, "mean_absolute_difference_in_changes_between_members_as_percent_of_their_mean_size": 51.0}}}]}